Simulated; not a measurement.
{"formula": "TlH2AsO4", "space_group": "Fdd2", "property": "orbital make-up of the electronic states", "method": {"name": "r²SCAN, with Löwdin's projections of the states", "program": "our DFT code", "known_error": "In our tests on 61 crystals, our DFT code and VASP agreed within 0.05 eV on a centre and 1 point on a share nine times in ten, but another choice of orbitals often changes a share by 10 to 60% of itself, and typically moves a centre by 0.1 eV, or by 0.3 for an early metal's d and 0.7 for a metal's p."}, "notes": ["Our DFT code projects the states on free atoms' orbitals, made orthogonal by Löwdin's method, and our own script averages over energy, so counts and shares are approximate.", "A shell's centre is the mean energy of the middle 80% of its filled states, over all its element's atoms, and its marks are the means around their 10% and 90% points. Its count includes its share of the bonds, so a formally empty shell has one too.", "What a shell has below the lowest energy that is counted, as in the 2s bands of N, O and F, is left out, so its count can be short.", "Energies are from the valence-band top, and states are counted down to −12 eV, or −17 for Tl 6s and As 4s. A shell may have gaps between its marks, so its centre is a mean and needn't be a level. Weight in a distant band can pull a mark far out, and the centre too.", "The shares of the highest filled and the lowest empty state are means over any states that are degenerate with them. Those within 0.3 eV can differ, since a flatter band nearby can outweigh that state.", "The rest of the states lies in shells that aren't named, such as most elements' outer s, or in no orbital, as between the atoms.", "These states are calculated without spin–orbit coupling, which would split Tl 6p.", "The remaining notes are on the crystal's structure and ground state.", "The gap in r²SCAN is typically 20 to 30% too narrow, by our tests.", "With spin–orbit coupling a gap in r²SCAN is usually too narrow, so it needn't be nearer the real one than the gap without."], "values": {"filled_shells": {"Tl 6s": {"electrons_per_atom": 1.9, "centre_eV": -1.94, "lower_mark_eV": -4.3, "upper_mark_eV": -0.1}, "Tl 6p": {"electrons_per_atom": 0.5, "centre_eV": -2.56, "lower_mark_eV": -4.7, "upper_mark_eV": -0.9}, "H 1s": {"electrons_per_atom": 0.4, "centre_eV": -6.71, "lower_mark_eV": -9.3, "upper_mark_eV": -3.7}, "As 4s": {"electrons_per_atom": 0.6, "centre_eV": -8.8, "lower_mark_eV": -9.4, "upper_mark_eV": -5.7}, "As 4p": {"electrons_per_atom": 1.2, "centre_eV": -4.77, "lower_mark_eV": -7.0, "upper_mark_eV": -2.5}, "O 2p": {"electrons_per_atom": 4.9, "centre_eV": -2.62, "lower_mark_eV": -6.8, "upper_mark_eV": -0.6}}, "shares_within_0.3_eV_of_the_valence_band_top_percent": {"O 2p": 58, "Tl 6s": 37, "Tl 6p": 1, "As 4p": 1, "the rest": 2}, "shares_within_0.3_eV_of_the_conduction_band_bottom_percent": {"Tl 6p": 57, "O 2p": 14, "As 4s": 11, "H 1s": 3, "Tl 6s": 1, "As 4p": 1, "the rest": 14}, "shares_of_the_highest_filled_state_percent": {"O 2p": 58, "Tl 6s": 38, "Tl 6p": 1, "As 4p": 1, "the rest": 2}, "shares_of_the_lowest_empty_state_percent": {"Tl 6p": 59, "O 2p": 13, "As 4s": 10, "H 1s": 2, "As 4p": 1, "the rest": 14}}, "structure": {"cell": {"a": 10.875, "b": 11.177, "c": 7.481}, "sites": [["Tl", "8a", 0, 0, 0], ["H", "16b", 0.0644, 0.2176, 0.6454], ["As", "8a", 0, 0, 0.5325], ["O", "16b", 0.0349, 0.3786, 0.1513], ["O", "16b", 0.1216, 0.0349, 0.3924]], "relaxed_in": "r²SCAN", "starting_structure": "a guess, made by putting other elements into another crystal's structure, and relaxing or resizing it with learned potentials"}, "ground_state": {"method": "r²SCAN", "program": "our DFT code", "energy_above_hull_meV_per_atom": 0, "magnetic_order": "none"}, "run_times": {"this_property": ["Our DFT code, r²SCAN single point with density of states (16 atoms, 5×5×5 k-mesh, 11×11×11 k-mesh for the density of states): 64 s on 16 vCPUs (Intel Xeon)."]}}